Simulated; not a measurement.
{"series": "added HX (2.6 per nm², or 1/2 for each (1×1) cell of the unreconstructed face), on bare rutile TiO₂(110)", "what_changes": "the halogen X", "about": "These values are gathered from the members' own records, and the series may have further members that aren't given here. A pair of members is compared in the methods that have both. The methods disagree on it if two put it in opposite orders, each by more than any stated margin, and it's otherwise too close to tell if one is within that margin. Signs are counted likewise. A percentage is null where the mean size is within the margin. Agreement between methods doesn't show that they're right.", "quantities": [{"quantity": "the mean energy of HX(g) → HX(surface, split or whole), in eV", "methods_and_checks": ["r²SCAN+rVV10, on the lowest structures that a search on learned potentials and DFT's relaxations found. A mean or a change counts from the starting surface. RPBE, rev-vdW-DF2 and HSE06 are single points on the r²SCAN+rVV10 structures and lattice, and of those only rev-vdW-DF2 has dispersion. The cell keeps the untreated lattice, so a modified layer can be strained. Energies have no zero-point, thermal or spin–orbit terms, and none is a barrier. These values haven't been checked against measurements."], "members": [{"member": "F", "note": "Back bonds broken in the cell: 2. Added atoms that lie beneath a neighbour, other than H on N, O or a halogen: 0. Still whole: 0 of the 3 HF. New bonds among the surface's own atoms: 1 Ti–O. Formed, and still on the surface: 1 H₂O (1 bonded to an atom of the surface).", "r²SCAN+rVV10": -1.65, "RPBE": -0.95, "rev-vdW-DF2": -1.43, "HSE06": -1.36}, {"member": "Cl", "note": "The added atoms lie on the surface, and break none of its back bonds. Still whole: 0 of the 3 HCl.", "r²SCAN+rVV10": -1.39, "RPBE": -0.53, "rev-vdW-DF2": -1.19, "HSE06": -1.05}, {"member": "Br", "note": "The added atoms lie on the surface, and break none of its back bonds. Still whole: 0 of the 3 HBr.", "r²SCAN+rVV10": -1.44, "RPBE": -0.54, "rev-vdW-DF2": -1.23, "HSE06": -1.07}], "agreement": {"margin": 0.03, "all methods": {"on_each_member's_sign": {"agree": 3, "disagree": 0}, "on_each_pair's_order": {"agree": 2, "disagree": 0, "too_close_to_tell": 1}}, "RPBE against r²SCAN+rVV10": {"on_each_member's_sign": {"agree": 3, "disagree": 0}, "on_each_pair's_order": {"agree": 2, "disagree": 0, "too_close_to_tell": 1}, "mean_difference": 0.82, "mean_absolute_difference_as_percent_of_the_mean_size": 54.9, "mean_absolute_difference_in_changes_between_members_as_percent_of_their_mean_size": 76.9}, "rev-vdW-DF2 against r²SCAN+rVV10": {"on_each_member's_sign": {"agree": 3, "disagree": 0}, "on_each_pair's_order": {"agree": 3, "disagree": 0}, "mean_difference": 0.21, "mean_absolute_difference_as_percent_of_the_mean_size": 14.1, "mean_absolute_difference_in_changes_between_members_as_percent_of_their_mean_size": 7.7}, "HSE06 against r²SCAN+rVV10": {"on_each_member's_sign": {"agree": 3, "disagree": 0}, "on_each_pair's_order": {"agree": 2, "disagree": 0, "too_close_to_tell": 1}, "mean_difference": 0.333, "mean_absolute_difference_as_percent_of_the_mean_size": 22.3, "mean_absolute_difference_in_changes_between_members_as_percent_of_their_mean_size": 30.8}}}, {"quantity": "the rise of the vacuum level over the slab's inside, in eV", "methods_and_checks": [{"for": ["F"], "about": "r²SCAN+rVV10, on the lowest structures that a search on learned potentials and DFT's relaxations found. A mean or a change counts from the starting surface. RPBE, rev-vdW-DF2 and HSE06 are single points on the r²SCAN+rVV10 structures and lattice, and of those only rev-vdW-DF2 has dispersion. The cell keeps the untreated lattice, so a modified layer can be strained. Energies have no zero-point, thermal or spin–orbit terms, and none is a barrier. These values haven't been checked against measurements. A rebuilt layer's shift of levels depends on the structure that its search ended in, which all the methods share. In 76 such layers a second search moved it by a mean 22% (0.24 eV) in r²SCAN+rVV10, and by up to 2 eV, with a change of sign. It moved 78 plain overlayers' shifts by a mean 4%, and seven of those by 0.05 to 0.5 eV."}, {"for": ["Cl", "Br"], "about": "r²SCAN+rVV10, on the lowest structures that a search on learned potentials and DFT's relaxations found. A mean or a change counts from the starting surface. RPBE, rev-vdW-DF2 and HSE06 are single points on the r²SCAN+rVV10 structures and lattice, and of those only rev-vdW-DF2 has dispersion. The cell keeps the untreated lattice, so a modified layer can be strained. Energies have no zero-point, thermal or spin–orbit terms, and none is a barrier. These values haven't been checked against measurements."}], "members": [{"member": "F", "r²SCAN+rVV10": 0.08, "RPBE": 0.11, "rev-vdW-DF2": 0.07, "HSE06": 0.1}, {"member": "Cl", "r²SCAN+rVV10": 0.43, "RPBE": 0.48, "rev-vdW-DF2": 0.38, "HSE06": 0.45}, {"member": "Br", "r²SCAN+rVV10": 0.47, "RPBE": 0.5, "rev-vdW-DF2": 0.38, "HSE06": 0.5}], "agreement": {"margin": 0.03, "all methods": {"on_each_member's_sign": {"agree": 3, "disagree": 0}, "on_each_pair's_order": {"agree": 2, "disagree": 0, "too_close_to_tell": 1}}, "RPBE against r²SCAN+rVV10": {"on_each_member's_sign": {"agree": 3, "disagree": 0}, "on_each_pair's_order": {"agree": 2, "disagree": 0, "too_close_to_tell": 1}, "mean_difference": 0.0367, "mean_absolute_difference_as_percent_of_the_mean_size": 11.2, "mean_absolute_difference_in_changes_between_members_as_percent_of_their_mean_size": 5.1}, "rev-vdW-DF2 against r²SCAN+rVV10": {"on_each_member's_sign": {"agree": 3, "disagree": 0}, "on_each_pair's_order": {"agree": 2, "disagree": 0, "too_close_to_tell": 1}, "mean_difference": -0.05, "mean_absolute_difference_as_percent_of_the_mean_size": 15.3, "mean_absolute_difference_in_changes_between_members_as_percent_of_their_mean_size": 20.5}, "HSE06 against r²SCAN+rVV10": {"on_each_member's_sign": {"agree": 3, "disagree": 0}, "on_each_pair's_order": {"agree": 3, "disagree": 0}, "mean_difference": 0.0233, "mean_absolute_difference_as_percent_of_the_mean_size": 7.1, "mean_absolute_difference_in_changes_between_members_as_percent_of_their_mean_size": 2.6}}}, {"quantity": "the energy to take off H₂O(g), in eV", "methods_and_checks": ["r²SCAN+rVV10. Each value is one local removal from the lowest structure that a search found, with ligands from within 5 Å. What stays behind was only relaxed, so a value is an upper bound, and can jump by several eV between members with the atom that was within reach and how well its hole heals. All the methods share those structures, so their agreement doesn't make such a jump a trend in etching. None has been checked against a measurement. RPBE, rev-vdW-DF2 and HSE06 are single points on the r²SCAN+rVV10 structures and lattice, and of those only rev-vdW-DF2 has dispersion. The cell keeps the untreated lattice, so a modified layer can be strained. Energies have no zero-point, thermal or spin–orbit terms, and none is a barrier."], "members": [{"member": "F", "note": "Bonds cut: 1 Ti–O. It had 2 of its 2 ligands already.", "r²SCAN+rVV10": 1.27, "RPBE": 0.42, "rev-vdW-DF2": 1.08, "HSE06": 0.92}, {"member": "Cl", "note": "Bonds cut: 2 Ti–O and 1 O–H. It had 1 of its 2 ligands, and took 1 from other atoms.", "r²SCAN+rVV10": 2.3, "RPBE": 1.08, "rev-vdW-DF2": 1.94, "HSE06": 1.91}, {"member": "Br", "note": "Bonds cut: 2 Ti–O and 1 O–H. It had 1 of its 2 ligands, and took 1 from other atoms.", "r²SCAN+rVV10": 2.31, "RPBE": 1.08, "rev-vdW-DF2": 1.95, "HSE06": 1.93}], "agreement": {"margin": 0.03, "all methods": {"on_each_member's_sign": {"agree": 3, "disagree": 0}, "on_each_pair's_order": {"agree": 2, "disagree": 0, "too_close_to_tell": 1}}, "RPBE against r²SCAN+rVV10": {"on_each_member's_sign": {"agree": 3, "disagree": 0}, "on_each_pair's_order": {"agree": 2, "disagree": 0, "too_close_to_tell": 1}, "mean_difference": -1.1, "mean_absolute_difference_as_percent_of_the_mean_size": 56.1, "mean_absolute_difference_in_changes_between_members_as_percent_of_their_mean_size": 36.5}, "rev-vdW-DF2 against r²SCAN+rVV10": {"on_each_member's_sign": {"agree": 3, "disagree": 0}, "on_each_pair's_order": {"agree": 2, "disagree": 0, "too_close_to_tell": 1}, "mean_difference": -0.303, "mean_absolute_difference_as_percent_of_the_mean_size": 15.5, "mean_absolute_difference_in_changes_between_members_as_percent_of_their_mean_size": 16.3}, "HSE06 against r²SCAN+rVV10": {"on_each_member's_sign": {"agree": 3, "disagree": 0}, "on_each_pair's_order": {"agree": 2, "disagree": 0, "too_close_to_tell": 1}, "mean_difference": -0.373, "mean_absolute_difference_as_percent_of_the_mean_size": 19.0, "mean_absolute_difference_in_changes_between_members_as_percent_of_their_mean_size": 3.8}}}]}